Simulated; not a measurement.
{"formula": "Y6MnGe2S14", "space_group": "P3", "property": "surface energy and band edges", "of": {"face": "(1 0 -1 0)", "terminations": ["half a plane of S, with S at 0.37 Å beneath it as cut", "half a plane of S, with S at 0.47 Å and Y at 1.03 Å beneath it as cut"]}, "method": {"name": "r²SCAN on a slab", "program": "dft"}, "notes": ["The cut leaves half of one plane on each side, and a face that ends in a whole plane can have very different values.", "The cut breaks 13.0 Y–S (2.81 to 3.04 Å) and 0.9 Ge–S (2.22 Å) bonds per nm², for the two new faces together.", "The slab's two sides differ, so its energy and stress are their means, and any pair of numbers is in the order of the terminations.", "The slab is bare and stoichiometric. A learned potential (PET-OMat) chose its cut.", "The remaining notes are on the crystal's structure and ground state.", "r²SCAN can choose the wrong magnetic order, or give one to a crystal that really has none."], "caution": "Some of these results are doubtful; see the notes after them.", "structure": {"cell": {"a": 9.789, "c": 5.872}, "sites": [["Y", "3d", 0.1392, 0.358, 0], ["Y", "3d", 0.3607, 0.2219, 0.4924], ["Mn", "1a", 0, 0, 0.6972], ["Ge", "1b", "1/3", "2/3", 0.5789], ["Ge", "1c", "2/3", "1/3", 0.0695], ["S", "1b", "1/3", "2/3", 0.205], ["S", "1c", "2/3", "1/3", 0.6966], ["S", "3d", 0.0993, 0.251, 0.4477], ["S", "3d", 0.0973, 0.5751, 0.7371], ["S", "3d", 0.2501, 0.1492, 0.93], ["S", "3d", 0.521, 0.0976, 0.229]], "relaxed_in": "r²SCAN", "starting_structure": "a guess, made by putting other elements into another crystal's structure, and relaxing or resizing it with learned potentials", "slab": {"atoms": 138, "thickness_A": 25.4, "surface_cell": {"a": 9.79, "b": 11.74, "gamma": 90.0}}}, "values": {"mean_surface_energy_J_per_m2": null, "ionisation_energy_eV": null, "electron_affinity_eV": null}, "ground_state": {"method": "r²SCAN", "program": "dft", "energy_above_hull_meV_per_atom": 0, "magnetic_order": "antiferromagnetic"}, "notes_on_the_results": {"notes": ["As cut, the slab has an electric field inside, from a polar cut or from charge that passes between its sides, and it wasn't relaxed. Another termination of this face needn't have one. Such a field tilts a slab's levels, and makes its energy depend on its thickness. So its figures are unreliable, and none is given as a value.", "The remaining notes are on the crystal's structure and ground state.", "Without a U, the gap in r²SCAN of a compound with moments on an open d shell can be several times too narrow."], "on_the_method": {"known_error": "None applies, since it gives no value."}}, "run_times": {"this_property": ["The learned potential PET-OMat, first guess at the structure, which DFT may not use (46 atoms): 12 s on 4 vCPUs (AMD EPYC).", "The learned potential PET-OMat, screening and relaxations of candidate slabs, 6 runs: from 20 s (at most 96 atoms) to 8.6 min (at most 200 atoms, 8 faces) on 16 vCPUs (AMD EPYC), summing to 24 min.", "r²SCAN single point, 24 runs (spin-polarised): from 26 s (46 atoms, 18 k-points) to 47 min (230 atoms, 3 k-points, cell with vacuum) on 16 vCPUs (AMD EPYC), summing to 2.4 h.", "r²SCAN single point, 7 runs (spin-polarised): from 5.6 min (92 atoms, 144 k-points) to 61 min (230 atoms, 18 k-points, cell with vacuum) on 32 vCPUs, summing to 3.3 h.", "r²SCAN relaxation in a fixed cell, 7 runs (spin-polarised, cell with vacuum): from 56 s (46 atoms, 4 k-points, 7 steps) to 11 min (92 atoms, 12 k-points, 8 steps) on 16 vCPUs (AMD EPYC), summing to 35 min.", "r²SCAN relaxation in a fixed cell (184 atoms, 12 k-points, spin-polarised, cell with vacuum, 13 steps): 38 min on 32 vCPUs (Intel Xeon).", "r²SCAN single point with band energies, 3 runs (spin-polarised): from 19 s (46 atoms, 9 k-points, bands at 1 k-point) to 9.5 min (138 atoms, 6 k-points, bands at 14 k-points, cell with vacuum) on 16 vCPUs (AMD EPYC), summing to 15 min.", "r²SCAN single point with band energies (184 atoms, 24 k-points, bands at 14 k-points, spin-polarised, cell with vacuum): 21 min on 32 vCPUs (Intel Xeon).", "HSE06 single point with band energies (46 atoms, 9 k-points, bands at 1 k-point, spin-polarised): 82 s on 32 vCPUs (AMD EPYC).", "HSE06 single point, 2 runs (spin-polarised, cell with vacuum): 8.8 min (46 atoms, 9 k-points) and 10 min (92 atoms, 4 k-points) on 16 vCPUs (AMD EPYC).", "Together these used 202 vCPU-hours.", "These runs were for 7 cuts of its faces together."]}}